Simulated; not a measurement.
{"material": "P2₁/c GeS₂(001) on R-3m NaYS₂(0001)", "family": "junctions of semiconductors and insulators", "design": {"substrate": "NaYS2", "film": "GeS2", "fit": 1}, "method": "One abrupt interface between two stoichiometric slabs in vacuum, at 0 K, with the film strained to the substrate. Indices are on the axes of each space group's standard setting. Each crystal was relaxed beforehand in r²SCAN+rVV10 in VASP. The learned potential PET-MAD ranked its faces and endings, and with D3 chose the arrangement, and but for magnetic metals and some other magnets set the film's thinning and inner displacements and each slab's far face, which DFT holds as they are. r²SCAN+rVV10 in our DFT code (PAW, 480 eV, dipole correction) relaxed up to 6 Å on each side of the interface, and the same atoms of each slab alone, for up to three pairs of endings. The values are those of the pair with the highest work of separation less the cost of its two cuts, which is the potential's less what the bare slabs gain in DFT. Band edges are those of the unstrained bulk crystals in HSE06, plus any spin–orbit shift from r²SCAN in VASP, lined up by the atoms' potentials in each slab's middle, and followed to the interface along any field there.", "check_against_measurements": {"summary": "The valence offsets were compared with published measurements on 103 pairs, whatever face was measured, and the conduction offsets on 40, many of them derived from measured gaps. They were 0.91 and 0.93 eV off (root mean square). Half of the valence offsets were within 0.38 eV, but 19 missed by over 1 eV, and the worst by 3.9 eV. Sorted afterwards, those with a face that is said to be made neutral by a partly filled plane, or with a warning of a field, did no better than predicting no change, and those with a gap of over 6 eV were about 1.2 eV off. The work and the dipole are unchecked. About a fifth of the library was added after this comparison: most of its magnets, ordered alloys and semimetals, every crystal of over 24 atoms, and those with Pr, Nd or a noble gas.", "properties": {"valence offset": {"bar": "missed, with a mean error in a change of 0.92 eV, against a bar of 0.35 and 1.76 for predicting no change", "least_change_taken_as_resolved": "0.95 eV"}, "conduction offset": {"bar": "missed, with a mean error in a change of 0.70 eV, against a bar of 0.35 and 1.42 for predicting no change", "least_change_taken_as_resolved": "0.95 eV"}}}, "known_limit": "Our DFT code often warns that a k-mesh, which is shifted off Γ, lacks the crystal's symmetry. For 107 bulk crystals with that warning, the HSE06 gaps were within 0.1 eV of VASP's. Its effect on the slabs is untested.", "warnings": ["Only those faces of GeS₂ that have small cells were tried, so it may have one of lower energy.", "Nothing tests how far the two crystals would react in time, or whether this interface could be grown. Other faces, endings or oxygen contents can give very different values."], "caution": "Some of these results are doubtful; see the notes after them.", "substrate": {"formula": "NaYS2", "space_group": "R-3m", "lattice_lengths_A": [3.959, 3.959, 19.667], "face": "(0001)", "cells_in_the_ending": 2, "outer_planes_before_relaxing": "Na, S₂ at 1.8 Å", "on_the_relaxed_bare_face": "each element's outermost atom lies at a depth of 0.0 Å for Na, 1.3 Å for S and 2.9 Å for Y", "hse06_gap_eV": 3.18, "r2scan_rvv10_gap_without_spin_orbit_coupling_eV": 2.63, "spin_orbit_coupling_included": true, "bare_ionisation_energy_eV": 3.83, "bare_electron_affinity_eV": 0.65}, "film": {"formula": "GeS2", "space_group": "P2_1/c", "lattice_lengths_A": [6.717, 16.117, 11.461], "face": "(001)", "cells_in_the_ending": 1, "outer_planes_before_relaxing": "S₅, S at 0.5 Å, Ge₄S₂ at 1.3 Å, Ge₄S₂ at 2.2 Å", "on_the_relaxed_bare_face": "each element's outermost atom lies at a depth of 0.0 Å for S and 1.3 Å for Ge", "note": "The lattice lengths are the unstrained crystal's, and the bare levels the strained film's.", "hse06_gap_eV": 3.46, "r2scan_rvv10_gap_without_spin_orbit_coupling_eV": 2.72, "spin_orbit_coupling_included": true, "bare_ionisation_energy_eV": 7.12, "bare_electron_affinity_eV": 3.66}, "fit": "1 cell of GeS₂(001) on 8 of NaYS₂(0001), with [100] along [1-100], in 108.6 Å² and 192 atoms; the film is strained by +2.1% and −1.8% in the plane and +0.0% along its normal", "values": {"valence_offset_eV": -2.38, "conduction_offset_eV": -2.1, "work_of_separation_J_per_m2": 0.3, "shortest_distance_across_A": 2.75, "interface_dipole_eV": 0.91, "alignment": "staggered (type II), with the lower conduction edge in GeS₂ and the higher valence edge in NaYS₂"}, "standard_errors": {}, "definitions": {"valence_offset_eV": "The film's valence edge less the substrate's.", "conduction_offset_eV": "The film's conduction edge less the substrate's.", "work_of_separation_J_per_m2": "The energy to part the interface into two relaxed slabs, with the film still strained.", "shortest_distance_across_A": "The shortest distance between an atom of the substrate and one of the film.", "interface_dipole_eV": "How far joining raises the film's levels against the substrate's, from where a common vacuum level puts them."}, "search": ["the learned potential PET-MAD, with D3's dispersion, relaxed 32 placings, and has a work of separation of 0.51 J/m² for this one", "NaYS₂(0001) is made neutral by a partly filled outer plane, and ends, before relaxing and in 2 cells of its face, in Na, S₂ at 1.8 Å", "GeS₂ ends, before relaxing and in one cell of its face, in S₅, S at 0.5 Å, Ge₄S₂ at 1.3 Å, Ge₄S₂ at 2.2 Å"], "other_endings": [], "bonding": "shortest distance across 2.75 Å (S–Na, the film's atom first); contacts within 1.17 times their covalent radii and 0.7 Å of both atoms' shortest: S–Na 6.4 per nm² at 2.75–3.15 Å", "structure": {"cell_A": [[-5.938, -3.428, 0.0], [7.917, -13.713, 0.0], [0.0, 0.0, 56.0]], "symbols": "Na S S Y Y S S Na Na S S Y Y S S Na Na S S Y Y S S Na Na S S Y Y S S Na Na S S Y Y S S Na Na S S Y Y S S Na Na S S Y Y S S Na Na S S Y Y S S Na Na S S Y Y S S Na Na S S Y Y S S Na Na S S Y Y S S Na Na S S Y Y S S Na S S S S S S S Ge S Ge Ge Ge Ge Ge Ge S Ge S S S S S S S S S S S S S S Ge S Ge Ge Ge Ge Ge Ge S Ge S S S S S S S S S S S S S S Ge S Ge Ge Ge Ge Ge Ge S Ge S S S S S S S S S S S S S S Ge S Ge Ge Ge Ge Ge Ge S Ge S S S S S S S", "substrate_atoms": 96, "positions_from_the_learned_potential_A": [[1.95, -10.3, 7.3], [0.01, -11.42, 8.71], [3.94, -11.44, 8.65], [3.98, -9.13, 10.17], [1.96, -12.58, 10.23], [2.0, -10.27, 11.71], [5.92, -10.3, 11.71], [3.96, -11.43, 13.48], [-0.0, -11.43, 13.48], [1.98, -12.57, 15.25], [3.96, -9.14, 15.25], [5.94, -10.28, 16.76], [1.98, -10.28, 16.76], [3.96, -11.43, 18.28], [-0.0, -11.43, 18.28], [3.96, -9.14, 20.04], [1.98, -12.57, 20.04], [1.96, -10.29, 21.77], [0.01, -13.7, 21.77], [-0.01, -11.43, 23.35], [3.97, -11.42, 23.29], [3.96, -9.15, 24.76], [2.0, -12.57, 24.8], [2.09, -10.3, 26.35], [-0.03, -6.87, 7.3], [-1.97, -7.99, 8.71], [1.96, -8.01, 8.65], [2.0, -5.71, 10.17], [-0.02, -9.15, 10.23], [0.02, -6.84, 11.71], [3.94, -6.87, 11.71], [1.98, -8.0, 13.48], [-1.98, -8.0, 13.48], [-0.0, -9.14, 15.25], [1.98, -5.71, 15.25], [3.96, -6.86, 16.76], [-0.0, -6.86, 16.76], [1.98, -8.0, 18.28], [-1.98, -8.0, 18.28], [1.98, -5.71, 20.04], [-0.0, -9.14, 20.04], [-0.01, -6.88, 21.76], [-1.95, -10.27, 21.78], [-1.98, -8.01, 23.35], [2.01, -7.99, 23.29], [1.98, -5.7, 24.76], [0.05, -9.12, 24.84], [0.08, -6.78, 26.32], [-2.01, -3.45, 7.3], [-3.95, -4.56, 8.71], [-0.02, -4.58, 8.65], [0.02, -2.28, 10.17], [-2.0, -5.73, 10.23], [-1.96, -3.41, 11.71], [1.96, -3.44, 11.71], [-0.0, -4.57, 13.48], [-3.96, -4.57, 13.48], [-1.98, -5.71, 15.25], [-0.0, -2.29, 15.25], [1.98, -3.43, 16.76], [-1.98, -3.43, 16.76], [-0.0, -4.57, 18.28], [-3.96, -4.57, 18.28], [-0.0, -2.29, 20.04], [-1.98, -5.71, 20.04], [-2.0, -3.44, 21.75], [-3.92, -6.85, 21.76], [-3.98, -4.59, 23.31], [0.02, -4.57, 23.26], [-0.01, -2.29, 24.72], [-1.96, -5.68, 24.78], [-2.0, -3.29, 26.24], [3.93, -13.73, 7.3], [1.99, -14.85, 8.71], [5.92, -14.87, 8.65], [5.96, -12.56, 10.17], [3.94, -16.01, 10.23], [3.98, -13.7, 11.71], [7.89, -13.73, 11.71], [5.94, -14.86, 13.48], [1.98, -14.86, 13.48], [3.96, -16.0, 15.25], [5.94, -12.57, 15.25], [7.92, -13.71, 16.76], [3.96, -13.71, 16.76], [5.94, -14.86, 18.28], [1.98, -14.86, 18.28], [5.94, -12.57, 20.04], [3.96, -16.0, 20.04], [3.93, -13.73, 21.76], [1.99, -17.13, 21.76], [1.94, -14.87, 23.34], [5.94, -14.85, 23.26], [5.9, -12.6, 24.78], [3.94, -16.0, 24.79], [3.86, -13.83, 26.38], [3.93, -8.25, 48.7], [0.93, -9.86, 48.69], [1.47, -13.51, 48.56], [1.09, -6.05, 48.45], [-4.13, -2.55, 48.4], [-0.1, -2.66, 48.34], [6.2, -13.3, 47.47], [2.0, -15.35, 47.43], [-2.29, -5.46, 47.38], [-0.69, -10.52, 47.32], [-0.22, -4.65, 47.34], [2.6, -9.35, 47.29], [-3.38, -3.68, 46.65], [1.88, -12.59, 46.57], [-0.73, -1.39, 46.64], [3.6, -11.17, 46.51], [2.11, -6.14, 46.46], [-1.75, -8.77, 46.43], [0.07, -11.7, 45.62], [2.02, -8.16, 45.51], [2.43, -14.42, 45.44], [0.79, -4.75, 45.35], [-2.1, -2.47, 45.27], [-5.01, -4.26, 45.25], [5.14, -10.23, 42.94], [2.23, -11.96, 42.91], [-0.68, -9.65, 42.85], [5.6, -13.72, 42.68], [-1.93, -6.26, 42.66], [0.03, -2.7, 42.51], [1.86, -5.67, 41.75], [-2.01, -8.28, 41.71], [-3.52, -3.25, 41.61], [0.85, -13.05, 41.55], [-1.79, -1.84, 41.54], [3.51, -10.76, 41.52], [-2.52, -5.09, 40.88], [0.34, -9.76, 40.86], [0.8, -3.93, 40.85], [2.42, -8.97, 40.79], [6.02, -12.79, 40.69], [1.83, -14.82, 40.64], [0.17, -11.76, 39.89], [4.23, -11.86, 39.74], [-0.98, -8.37, 39.73], [-1.38, -0.91, 39.55], [-0.83, -4.58, 39.49], [-3.79, -6.24, 39.46], [3.96, -7.99, 37.22], [1.01, -9.65, 37.19], [1.57, -13.32, 37.12], [1.16, -5.87, 36.95], [-4.04, -2.37, 36.93], [-0.0, -2.47, 36.78], [6.27, -13.12, 36.03], [2.08, -15.15, 35.99], [-2.24, -5.27, 35.87], [-0.63, -10.3, 35.82], [-0.16, -4.48, 35.81], [2.69, -9.14, 35.79], [-3.33, -3.48, 35.15], [1.97, -12.39, 35.13], [-0.68, -1.18, 35.13], [3.69, -10.97, 35.06], [2.19, -5.95, 34.96], [-1.67, -8.57, 34.92], [0.14, -11.54, 34.17], [2.09, -7.97, 34.01], [2.5, -14.22, 34.0], [0.86, -4.59, 33.83], [-2.05, -2.27, 33.76], [-4.97, -4.0, 33.74], [5.19, -10.03, 31.32], [2.29, -11.84, 31.29], [-0.5, -9.56, 31.43], [5.69, -13.54, 31.1], [-1.82, -6.15, 31.36], [0.11, -2.55, 31.11], [1.95, -5.56, 30.52], [-1.92, -8.19, 30.44], [-3.39, -3.13, 30.06], [0.9, -12.92, 29.92], [-1.66, -1.71, 30.07], [3.56, -10.62, 29.93], [-2.4, -5.04, 29.54], [0.31, -9.71, 29.36], [0.96, -3.83, 29.54], [2.4, -8.93, 29.05], [6.18, -12.66, 29.11], [1.96, -14.68, 29.06], [0.15, -11.66, 28.26], [4.43, -11.63, 28.14], [-1.13, -8.38, 28.34], [-1.22, -0.82, 28.03], [-0.62, -4.65, 28.2], [-3.69, -6.15, 28.1]], "relaxed_positions_A": [[1.95, -10.3, 7.3], [0.01, -11.42, 8.71], [3.94, -11.44, 8.65], [3.98, -9.13, 10.17], [1.96, -12.58, 10.23], [2.0, -10.27, 11.71], [5.92, -10.3, 11.71], [3.96, -11.43, 13.48], [0.0, -11.43, 13.48], [1.98, -12.57, 15.25], [3.96, -9.14, 15.25], [5.94, -10.28, 16.76], [1.98, -10.28, 16.76], [3.96, -11.43, 18.28], [0.0, -11.43, 18.28], [3.96, -9.14, 20.04], [1.98, -12.57, 20.04], [1.97, -10.29, 21.83], [0.0, -13.71, 21.83], [-0.01, -11.44, 23.37], [3.97, -11.42, 23.34], [3.97, -9.14, 24.83], [1.98, -12.58, 24.86], [2.08, -10.28, 26.27], [-0.03, -6.87, 7.3], [-1.97, -7.99, 8.71], [1.96, -8.01, 8.65], [2.0, -5.71, 10.17], [-0.02, -9.15, 10.23], [0.02, -6.84, 11.71], [3.94, -6.87, 11.71], [1.98, -8.0, 13.48], [-1.98, -8.0, 13.48], [0.0, -9.14, 15.25], [1.98, -5.71, 15.25], [3.96, -6.86, 16.76], [0.0, -6.86, 16.76], [1.98, -8.0, 18.28], [-1.98, -8.0, 18.28], [1.98, -5.71, 20.04], [0.0, -9.14, 20.04], [-0.01, -6.87, 21.83], [-1.95, -10.27, 21.83], [-1.99, -8.0, 23.38], [2.02, -7.98, 23.34], [1.99, -5.69, 24.83], [0.03, -9.13, 24.92], [0.08, -6.79, 26.27], [-2.01, -3.45, 7.3], [-3.95, -4.56, 8.71], [-0.02, -4.58, 8.65], [0.02, -2.28, 10.17], [-2.0, -5.73, 10.23], [-1.96, -3.41, 11.71], [1.96, -3.44, 11.71], [0.0, -4.57, 13.48], [-3.96, -4.57, 13.48], [-1.98, -5.71, 15.25], [0.0, -2.29, 15.25], [1.98, -3.43, 16.76], [-1.98, -3.43, 16.76], [0.0, -4.57, 18.28], [-3.96, -4.57, 18.28], [0.0, -2.29, 20.04], [-1.98, -5.71, 20.04], [-2.0, -3.44, 21.81], [-3.93, -6.86, 21.81], [-3.99, -4.59, 23.33], [0.03, -4.56, 23.3], [-0.0, -2.29, 24.8], [-1.97, -5.69, 24.87], [-2.02, -3.32, 26.17], [3.93, -13.73, 7.3], [1.99, -14.85, 8.71], [5.92, -14.87, 8.65], [5.96, -12.56, 10.17], [3.94, -16.01, 10.23], [3.98, -13.7, 11.71], [7.89, -13.73, 11.71], [5.94, -14.86, 13.48], [1.98, -14.86, 13.48], [3.96, -16.0, 15.25], [5.94, -12.57, 15.25], [7.92, -13.71, 16.76], [3.96, -13.71, 16.76], [5.94, -14.86, 18.28], [1.98, -14.86, 18.28], [5.94, -12.57, 20.04], [3.96, -16.0, 20.04], [3.93, -13.72, 21.83], [1.97, -17.13, 21.81], [1.93, -14.87, 23.36], [5.94, -14.85, 23.31], [5.91, -12.6, 24.9], [3.92, -16.01, 24.83], [3.84, -13.83, 26.32], [3.88, -8.21, 48.62], [0.88, -9.82, 48.61], [1.42, -13.47, 48.48], [1.05, -6.01, 48.37], [-4.17, -2.51, 48.32], [-0.15, -2.61, 48.26], [6.15, -13.26, 47.39], [1.95, -15.31, 47.35], [-2.34, -5.41, 47.3], [-0.74, -10.47, 47.24], [-0.27, -4.61, 47.26], [2.55, -9.31, 47.21], [-3.43, -3.63, 46.57], [1.84, -12.54, 46.49], [-0.78, -1.34, 46.56], [3.55, -11.13, 46.43], [2.06, -6.1, 46.38], [-1.8, -8.73, 46.36], [0.02, -11.66, 45.54], [1.97, -8.12, 45.43], [2.38, -14.38, 45.36], [0.74, -4.7, 45.27], [-2.15, -2.43, 45.19], [-5.05, -4.22, 45.17], [5.1, -10.19, 42.86], [2.18, -11.92, 42.83], [-0.73, -9.6, 42.77], [5.55, -13.68, 42.6], [-1.97, -6.22, 42.58], [-0.01, -2.66, 42.43], [1.81, -5.63, 41.67], [-2.06, -8.24, 41.63], [-3.56, -3.21, 41.53], [0.8, -13.0, 41.47], [-1.84, -1.8, 41.46], [3.46, -10.71, 41.44], [-2.57, -5.04, 40.8], [0.29, -9.72, 40.78], [0.76, -3.89, 40.77], [2.37, -8.93, 40.71], [5.98, -12.75, 40.61], [1.78, -14.78, 40.56], [0.12, -11.72, 39.81], [4.18, -11.82, 39.66], [-1.02, -8.33, 39.65], [-1.43, -0.87, 39.47], [-0.88, -4.54, 39.41], [-3.84, -6.2, 39.38], [3.92, -7.95, 37.14], [0.96, -9.61, 37.11], [1.52, -13.28, 37.04], [1.11, -5.82, 36.87], [-4.09, -2.33, 36.85], [-0.05, -2.43, 36.7], [6.22, -13.07, 35.96], [2.03, -15.11, 35.91], [-2.29, -5.22, 35.79], [-0.67, -10.26, 35.75], [-0.21, -4.43, 35.74], [2.64, -9.1, 35.71], [-3.38, -3.44, 35.07], [1.92, -12.34, 35.05], [-0.72, -1.14, 35.05], [3.64, -10.93, 34.98], [2.14, -5.91, 34.88], [-1.72, -8.52, 34.84], [0.1, -11.49, 34.09], [2.05, -7.93, 33.93], [2.45, -14.18, 33.92], [0.81, -4.55, 33.75], [-2.1, -2.23, 33.68], [-5.02, -3.96, 33.66], [5.18, -10.05, 31.28], [2.29, -11.84, 31.24], [-0.5, -9.59, 31.34], [5.66, -13.54, 30.98], [-1.79, -6.16, 31.28], [0.12, -2.5, 31.03], [1.94, -5.53, 30.52], [-1.91, -8.2, 30.35], [-3.35, -3.14, 30.01], [0.91, -12.93, 29.88], [-1.65, -1.7, 29.94], [3.58, -10.64, 29.85], [-2.37, -5.05, 29.45], [0.31, -9.73, 29.26], [0.97, -3.82, 29.48], [2.39, -8.93, 29.02], [6.19, -12.66, 28.98], [1.99, -14.7, 29.08], [0.16, -11.69, 28.2], [4.47, -11.57, 28.02], [-1.16, -8.42, 28.24], [-1.21, -0.82, 27.9], [-0.6, -4.64, 28.12], [-3.64, -6.2, 28.02]], "largest_force_eV_per_A": 0.033}, "notes_on_the_results": {"warnings": ["NaYS₂'s bare levels, and so the dipole, are those of its partly filled plane, and may be far from a real surface's. So may the line-up, where the crystals hardly bond."]}, "run_times": ["structure search with the learned potential PET-MAD and D3 (192 atoms): 332 s on 16 vCPUs (Intel Xeon).", "r²SCAN+rVV10 potentials and edges of a bulk crystal in our DFT code, 2 runs (4 to 48 atoms): 6 to 17 s each on 16 vCPUs (AMD EPYC).", "HSE06 band edges of a bulk crystal in our DFT code (4 atoms): 6 s on 16 vCPUs (AMD EPYC).", "HSE06 band edges of a bulk crystal in our DFT code (48 atoms): 70 s on 60 vCPUs (Intel Xeon).", "r²SCAN+rVV10 relaxation of a slab in our DFT code, 3 runs (96 to 192 atoms): 119 to 756 s each on 16 vCPUs (Intel Xeon).", "r²SCAN+rVV10 single point of a slab in our DFT code, 3 runs (96 to 192 atoms): 92 to 414 s each on 16 vCPUs (Intel Xeon)."]}